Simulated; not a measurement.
{"formula": "Cs2US3", "space_group": "C2/m", "property": "Bader charges", "method": {"name": "r²SCAN+rVV10, with Bader's analysis of the density", "program": "our DFT code", "known_error": "In our tests on over 100 crystals, our DFT code's and VASP's mean charges of an element differed by 0.01 e in the median, and by about 0.3 e at most, in perchlorates, where our DFT code's match a calculation with all the electrons."}, "notes": ["A Bader charge is not an oxidation state: in a salt it's usually smaller, and in an alloy it also counts how the atoms share the space.", "Our own script averages the atoms' charges, and gives any maximum of the density on a bond between two like atoms of a non-metal or metalloid to those atoms.", "The values leave out spin–orbit coupling.", "The remaining notes are on the crystal's structure and ground state.", "A partly filled 5f shell has several states in r²SCAN, and a calculation can end in one that is up to 0.1 eV per atom above the lowest, with another gap and another ranking of the magnetic orders.", "The ground state's moments on uranium are the spins alone, without the orbital moments that spin–orbit coupling brings. The real moments on uranium, and their order, may be quite different, or they may vanish.", "r²SCAN puts the filled 5f levels of uranium too high and the empty ones too low, so the real gap may be much wider than r²SCAN's.", "With spin–orbit coupling a gap in r²SCAN+rVV10 is usually too narrow, so it needn't be nearer the real one than the gap without.", "r²SCAN+rVV10 can choose the wrong magnetic order, or give one to a crystal that really has none."], "values": {"mean_charges_e": {"Cs": 0.78, "U": 2.14, "S": -1.24}, "mean_basin_volumes_Å3": {"Cs": 37.3, "U": 20.6, "S": 33.2}}, "structure": {"cell": {"a": 7.529, "b": 12.899, "c": 8.424, "beta": 107.53}, "sites": [["Cs", "2a", 0, 0, 0], ["Cs", "2d", 0, 0.5, 0.5], ["Cs", "4g", 0, 0.3523, 0], ["U", "4h", 0, 0.1685, 0.5], ["S", "4i", 0.1668, 0, 0.6846], ["S", "8j", 0.2382, 0.2002, 0.3056]], "relaxed_in": "r²SCAN+rVV10", "starting_structure": "a guess, made by putting other elements into another crystal's structure, and relaxing or resizing it with learned potentials"}, "ground_state": {"method": "r²SCAN+rVV10", "program": "our DFT code", "energy_above_hull_meV_per_atom": 0, "magnetic_order": "antiferromagnetic", "kind_of_order_is_decided_in_this_method": false}, "run_times": {"this_property": ["Our DFT code, r²SCAN+rVV10 single point with Bader charges (24 atoms, 48 k-points, spin-polarised): 65 s on 16 vCPUs (Intel Xeon)."]}}